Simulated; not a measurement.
{"material": "Pa-3 PtP₂(100) on Pbca PdSe₂(001)", "family": "junctions of semiconductors and insulators", "design": {"substrate": "PdSe2", "film": "PtP2", "fit": 1}, "method": "One abrupt interface between two stoichiometric slabs in vacuum, at 0 K, with the film strained to the substrate. Indices are on the axes of each space group's standard setting. Each crystal was relaxed beforehand in r²SCAN+rVV10 in VASP. The learned potential PET-MAD ranked its faces and endings, and with D3 chose the arrangement, and but for magnetic metals and some other magnets set the film's thinning and inner displacements and each slab's far face, which DFT holds as they are. r²SCAN+rVV10 in our DFT code (PAW, 480 eV, dipole correction) relaxed up to 6 Å on each side of the interface, and the same atoms of each slab alone, for up to three pairs of endings. The values are those of the pair with the highest work of separation less the cost of its two cuts, which is the potential's less what the bare slabs gain in DFT. Band edges are those of the unstrained bulk crystals in HSE06, plus any spin–orbit shift, lined up by the atoms' potentials in each slab's middle, and followed to the interface along any field there. The spin–orbit shifts of PdSe₂ and PtP₂ are HSE06's own, on that build. They're how far the whole zone's edges move, against the mean potential, when the coupling is turned on.", "check_against_measurements": {"summary": "The valence offsets were compared with published measurements on 103 pairs, whatever face was measured, and the conduction offsets on 40, many of them derived from measured gaps. They were 0.91 and 0.93 eV off (root mean square). Half of the valence offsets were within 0.38 eV, but 19 missed by over 1 eV, and the worst by 3.9 eV. Sorted afterwards, those with a face that is said to be made neutral by a partly filled plane, or with a warning of a field, did no better than predicting no change, and those with a gap of over 6 eV were about 1.2 eV off. The work and the dipole are unchecked. About a fifth of the library was added after this comparison: most of its magnets, ordered alloys and semimetals, every crystal of over 24 atoms, and those with Pr, Nd or a noble gas.", "properties": {"valence offset": {"bar": "missed, with a mean error in a change of 0.92 eV, against a bar of 0.35 and 1.76 for predicting no change", "least_change_taken_as_resolved": "0.95 eV"}, "conduction offset": {"bar": "missed, with a mean error in a change of 0.70 eV, against a bar of 0.35 and 1.42 for predicting no change", "least_change_taken_as_resolved": "0.95 eV"}}}, "warnings": ["Nothing tests how far the two crystals would react in time, or whether this interface could be grown. Other faces, endings or oxygen contents can give very different values."], "caution": "Some of these results are doubtful; see the notes after them.", "substrate": {"formula": "PdSe2", "space_group": "Pbca", "lattice_lengths_A": [5.777, 5.901, 7.745], "face": "(001)", "cells_in_the_ending": 1, "outer_planes_before_relaxing": "Se₂, Pd₂ at 0.7 Å, Se₂ at 1.4 Å", "on_the_relaxed_bare_face": "each element's outermost atom lies at a depth of 0.0 Å for Se and 0.8 Å for Pd", "hse06_gap_eV": 0.6, "r2scan_rvv10_gap_without_spin_orbit_coupling_eV": 0.07, "spin_orbit_coupling_included": true, "bare_ionisation_energy_eV": 5.09, "bare_electron_affinity_eV": 4.49}, "film": {"formula": "PtP2", "space_group": "Pa-3", "lattice_lengths_A": [5.713, 5.713, 5.713], "face": "(100)", "cells_in_the_ending": 1, "outer_planes_before_relaxing": "P₂, Pt₂ at 0.6 Å, P₂ at 1.3 Å, P₂ at 2.9 Å", "on_the_relaxed_bare_face": "each element's outermost atom lies at a depth of 0.0 Å for P and 0.7 Å for Pt", "note": "The lattice lengths are the unstrained crystal's, and the bare levels the strained film's.", "hse06_gap_eV": 1.72, "r2scan_rvv10_gap_without_spin_orbit_coupling_eV": 1.41, "spin_orbit_coupling_included": true, "bare_ionisation_energy_eV": 6.05, "bare_electron_affinity_eV": 4.33}, "fit": "1 cell of PtP₂(100) on 1 of PdSe₂(001), with [001] along [100], in 34.1 Å² and 84 atoms; the film is strained by +3.3% and +1.1% in the plane and −0.6% along its normal", "values": {"valence_offset_eV": -0.57, "conduction_offset_eV": 0.56, "work_of_separation_J_per_m2": 0.95, "shortest_distance_across_A": 2.4, "interface_dipole_eV": 0.4, "alignment": "straddling (type I), with the lower conduction edge in PdSe₂ and the higher valence edge in PdSe₂"}, "standard_errors": {}, "definitions": {"valence_offset_eV": "The film's valence edge less the substrate's.", "conduction_offset_eV": "The film's conduction edge less the substrate's.", "work_of_separation_J_per_m2": "The energy to part the interface into two relaxed slabs, with the film still strained.", "shortest_distance_across_A": "The shortest distance between an atom of the substrate and one of the film.", "interface_dipole_eV": "How far joining raises the film's levels against the substrate's, from where a common vacuum level puts them."}, "search": ["the learned potential PET-MAD, with D3's dispersion, relaxed 32 placings, and has a work of separation of 1.04 J/m² for this one", "PdSe₂ ends, before relaxing and in one cell of its face, in Se₂, Pd₂ at 0.7 Å, Se₂ at 1.4 Å", "PtP₂ ends, before relaxing and in one cell of its face, in P₂, Pt₂ at 0.6 Å, P₂ at 1.3 Å, P₂ at 2.9 Å"], "other_endings": [], "bonding": "shortest distance across 2.40 Å (P–Pd, the film's atom first); contacts within 1.17 times their covalent radii and 0.7 Å of both atoms' shortest: P–Pd 5.9 per nm² at 2.40–2.53 Å, Pt–Se 5.9 per nm² at 2.61–2.70 Å", "structure": {"cell_A": [[5.777, 0.0, 0.0], [0.0, 5.901, 0.0], [0.0, 0.0, 57.6]], "symbols": "Se Se Pd Pd Se Se Se Se Pd Pd Se Se Se Se Pd Pd Se Se Se Se Pd Pd Se Se Se Se Pd Pd Se Se Se Se Pd Pd Se Se P P Pt Pt P P P P Pt Pt P P P P Pt Pt P P P P Pt Pt P P P P Pt Pt P P P P Pt Pt P P P P Pt Pt P P P P Pt Pt P P", "substrate_atoms": 36, "positions_from_the_learned_potential_A": [[5.14, 5.23, 7.12], [3.53, 2.28, 7.12], [2.92, 0.04, 7.9], [5.75, 2.99, 7.91], [0.64, 0.72, 8.56], [2.25, 3.67, 8.56], [3.53, 0.69, 10.93], [5.13, 3.64, 10.93], [0.0, 0.0, 11.63], [2.89, 2.95, 11.63], [2.24, 5.2, 12.35], [0.65, 2.25, 12.35], [5.13, 5.2, 14.78], [3.53, 2.25, 14.78], [2.89, 0.0, 15.5], [0.0, 2.95, 15.5], [0.65, 0.7, 16.23], [2.24, 3.65, 16.23], [3.53, 0.7, 18.65], [5.13, 3.65, 18.65], [0.0, 0.0, 19.38], [2.89, 2.95, 19.38], [2.24, 5.2, 20.1], [0.65, 2.25, 20.1], [5.13, 5.2, 22.53], [3.53, 2.25, 22.53], [2.89, 0.0, 23.25], [0.0, 2.95, 23.25], [0.65, 0.69, 23.95], [2.24, 3.64, 23.96], [3.6, 0.77, 26.03], [5.01, 3.58, 26.36], [5.55, 5.75, 27.34], [2.84, 2.88, 27.28], [2.28, 5.34, 27.51], [0.49, 2.14, 27.8], [0.38, 1.88, 50.48], [3.26, 0.42, 50.48], [5.41, 5.63, 49.85], [2.52, 2.56, 49.86], [4.78, 3.29, 49.48], [1.89, 4.9, 49.48], [1.86, 1.95, 47.71], [4.75, 0.33, 47.71], [2.51, 5.56, 47.13], [5.39, 2.63, 47.13], [3.15, 3.28, 46.54], [0.26, 4.9, 46.54], [0.25, 1.97, 44.93], [3.14, 0.32, 44.93], [5.4, 5.57, 44.31], [2.51, 2.62, 44.31], [4.76, 3.27, 43.69], [1.88, 4.91, 43.69], [1.88, 1.96, 42.09], [4.76, 0.32, 42.09], [2.51, 5.57, 41.47], [5.4, 2.62, 41.47], [3.14, 3.27, 40.86], [0.25, 4.92, 40.85], [0.25, 1.97, 39.25], [3.14, 0.32, 39.25], [5.4, 5.57, 38.63], [2.51, 2.62, 38.63], [4.76, 3.27, 38.02], [1.88, 4.91, 38.02], [1.88, 1.96, 36.41], [4.76, 0.32, 36.41], [2.51, 5.57, 35.8], [5.4, 2.62, 35.8], [3.14, 3.27, 35.18], [0.25, 4.92, 35.18], [0.26, 1.96, 33.58], [3.15, 0.33, 33.59], [5.39, 5.57, 32.96], [2.51, 2.62, 32.96], [4.77, 3.27, 32.37], [1.87, 4.92, 32.39], [1.86, 1.94, 30.74], [4.71, 0.35, 30.73], [2.45, 5.52, 30.21], [5.39, 2.66, 30.19], [3.18, 3.28, 29.61], [0.23, 4.92, 29.59]], "relaxed_positions_A": [[5.14, 5.23, 7.12], [3.53, 2.28, 7.12], [2.92, 0.04, 7.9], [5.75, 2.99, 7.91], [0.64, 0.72, 8.56], [2.25, 3.67, 8.56], [3.53, 0.69, 10.93], [5.13, 3.64, 10.93], [0.0, 0.0, 11.63], [2.89, 2.95, 11.63], [2.24, 5.2, 12.35], [0.65, 2.25, 12.35], [5.13, 5.2, 14.78], [3.53, 2.25, 14.78], [2.89, 0.0, 15.5], [0.0, 2.95, 15.5], [0.65, 0.7, 16.23], [2.24, 3.65, 16.23], [3.53, 0.7, 18.65], [5.13, 3.65, 18.65], [0.0, 0.0, 19.38], [2.89, 2.95, 19.38], [2.24, 5.2, 20.1], [0.65, 2.25, 20.1], [5.13, 5.2, 22.53], [3.53, 2.25, 22.53], [2.89, 0.0, 23.25], [0.0, 2.95, 23.25], [0.65, 0.7, 23.96], [2.23, 3.65, 23.96], [3.6, 0.83, 26.08], [4.93, 3.64, 26.32], [5.56, 5.78, 27.31], [2.81, 2.92, 27.28], [2.25, 5.37, 27.56], [0.47, 2.17, 27.81], [0.38, 1.85, 50.55], [3.26, 0.39, 50.55], [5.41, 5.6, 49.92], [2.52, 2.53, 49.92], [4.78, 3.26, 49.54], [1.89, 4.87, 49.54], [1.87, 1.92, 47.78], [4.75, 0.3, 47.78], [2.51, 5.53, 47.2], [5.4, 2.6, 47.2], [3.15, 3.25, 46.6], [0.26, 4.87, 46.6], [0.25, 1.94, 44.99], [3.14, 0.29, 44.99], [5.4, 5.54, 44.38], [2.51, 2.59, 44.38], [4.76, 3.24, 43.76], [1.88, 4.88, 43.76], [1.88, 1.93, 42.15], [4.76, 0.29, 42.15], [2.51, 5.54, 41.54], [5.4, 2.59, 41.54], [3.14, 3.24, 40.92], [0.25, 4.89, 40.92], [0.25, 1.94, 39.32], [3.14, 0.29, 39.31], [5.4, 5.54, 38.7], [2.51, 2.59, 38.7], [4.76, 3.24, 38.08], [1.88, 4.88, 38.08], [1.88, 1.93, 36.48], [4.76, 0.29, 36.48], [2.51, 5.54, 35.86], [5.4, 2.59, 35.86], [3.14, 3.24, 35.24], [0.25, 4.89, 35.24], [0.26, 1.93, 33.63], [3.15, 0.3, 33.64], [5.4, 5.54, 33.02], [2.52, 2.58, 33.02], [4.77, 3.25, 32.42], [1.88, 4.89, 32.42], [1.9, 1.91, 30.78], [4.74, 0.31, 30.77], [2.48, 5.48, 30.24], [5.42, 2.63, 30.24], [3.21, 3.23, 29.63], [0.26, 4.89, 29.62]], "largest_force_eV_per_A": 0.04}, "notes_on_the_results": {"warnings": ["Alone, the slab of PtP₂ has states deep in its gap, as a face that isn't fully reconstructed does. Its bare levels, the dipole and the work may therefore be far from a real surface's, and so may the line-up where the crystals hardly bond.", "The joined cell has next to no gap in r²SCAN, so the offsets depend on how the states there are filled.", "The comparison with measurements had no search of the whole zone, and took every spin–orbit shift from r²SCAN, so it doesn't test how the edges of PdSe₂ and PtP₂ are found here."]}, "run_times": ["structure search with the learned potential PET-MAD and D3 (84 atoms): 170 s on 16 vCPUs (AMD EPYC).", "r²SCAN+rVV10 potentials and edges of a bulk crystal in our DFT code, 2 runs (12 atoms): 4 to 7 s each on 16 vCPUs (AMD EPYC).", "HSE06 band edges of a bulk crystal in our DFT code, 2 runs (12 atoms): 7 to 19 s each on 16 vCPUs (AMD EPYC).", "r²SCAN+rVV10 relaxation of a slab in our DFT code, 3 runs (36 to 84 atoms): 62 to 449 s each on 16 vCPUs (AMD EPYC).", "r²SCAN+rVV10 single point of a slab in our DFT code, 3 runs (36 to 84 atoms): 21 to 147 s each on 16 vCPUs (AMD EPYC).", "HSE06 band edges of PdSe₂, at listed points and over the zone, in our DFT code (12 atoms): 21 s on 16 vCPUs (AMD EPYC).", "HSE06 band edges of PdSe₂ over the zone, without and with spin–orbit coupling, each started from r²SCAN, in our DFT code (12 atoms): 339 s on 16 vCPUs (Intel Xeon).", "HSE06 band edges of PtP₂, at listed points and over the zone, in our DFT code (12 atoms): 14 s on 16 vCPUs (AMD EPYC).", "HSE06 band edges of PtP₂ over the zone, without and with spin–orbit coupling, each started from r²SCAN, in our DFT code (12 atoms): 183 s on 16 vCPUs (Intel Xeon)."]}